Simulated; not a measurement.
{"formula": "Sc2Ir5Sb", "space_group": "Pbam", "property": "plasma frequency and Fermi velocity", "method": {"name": "r²SCAN", "program": "The DFT code and BoltzTraP2 26.3.1", "known_error": "In our tests on 28 metals, its plasma frequencies missed the measured ones by 13% in the median and were mostly too high, most of all in the magnets Fe and FeSn, at 1.7 and 2.6 times the measured."}, "notes": ["BoltzTraP2 interpolated the bands from 2496 irreducible k-points. The sums over the Fermi surface are at 300 K, without spin–orbit coupling. The plasma frequency is Drude's, unscreened. All electrons are taken to have one mean free path λ, which isn't calculated. Correlations that make electrons heavier are left out."], "structure": {"cell": {"a": 5.568, "b": 11.067, "c": 4.091}, "sites": [["Sc", "4g", 0.1983, 0.1384, 0], ["Ir", "2b", 0, 0, 0.5], ["Ir", "4g", 0.2134, 0.3814, 0], ["Ir", "4h", 0.0422, 0.7534, 0.5], ["Sb", "2d", 0, 0.5, 0.5]], "relaxed_in": "r²SCAN", "starting_structure": "a guess, made by putting other elements into another crystal's structure, and relaxing or resizing it with learned potentials"}, "values": {"plasma_frequency_eV": 2.16, "rms_fermi_velocity_1e5_m_per_s": 2.42, "resistivity_times_mean_free_path_1e-16_ohm_m2": 28.5, "lowest_plasma_frequency_eV": 2.0, "highest_plasma_frequency_eV": 2.41, "resistivity_times_mean_free_path_along_best_axis_1e-16_ohm_m2": 22.3, "resistivity_times_mean_free_path_along_worst_axis_1e-16_ohm_m2": 33.7}, "ground_state": {"method": "r²SCAN", "program": "dft", "energy_above_hull_meV_per_atom": 0, "magnetic_order": "none"}, "notes_on_the_results": {"notes": ["The plasma frequency is 2.41 eV along a, 2.05 along c and 2.00 along b, with a root mean square of 2.16. On their own k-mesh, these sums have 0.48 states per eV and atom at the Fermi level.", "The resistivity times λ is 22.3 × 10⁻¹⁶ Ω m² along a, 32.6 along b and 33.7 along c, with a harmonic mean of 28.5."]}, "run_times": {"this_property": ["r²SCAN single point with band energies, 12 runs (16 atoms, 180 k-points): from 13 s (bands at 64 k-points) to 54 s (bands at 320 k-points) on 16 vCPUs (AMD EPYC), summing to 7.1 min.", "BoltzTraP2, band interpolation and Boltzmann transport, 5 runs (16 atoms, 7 bands): from 3 s (64 irreducible k-points) to 33 s (2,496 irreducible k-points) on 4 vCPUs (AMD EPYC), summing to 50 s.", "Together these used 2.0 vCPU-hours."]}}